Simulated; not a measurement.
{"property": "binding of a point defect to a dislocation", "host": "Pt", "host_structure": "fcc", "dislocation": "1/2⟨110⟩ edge dislocation", "burgers_vector": "1/2⟨110⟩, 2.77 Å long", "line": "⟨112⟩", "glide_plane": "{111}", "defect": "W in place of Pt", "series": ["Substitutes for Pt, and its vacancy, at the 1/2⟨110⟩ edge dislocation in Pt, by defect", "W in place of Pt at the dislocations of Pt, by dislocation", "Substitutional W at the 1/2⟨110⟩ edge dislocation in fcc elements, by host"], "definition": "The defect's energy in the perfect crystal less that at its best place found at the core, each over the same cell without it, so that a positive value means attraction. The defect is defined by the atoms added and removed, and may take any shape.", "cell": "A periodic cell of 744 atoms, 9.6 Å long along the line, has two straight dislocations of opposite sign. Each lies 25 Å from the nearest other, and the cell was strained to cancel its mean normal stresses across the line, which leaves shear stresses of up to 0.5 GPa. Like dislocations repeat every 43 Å on a glide plane, which makes a split or spread core narrower than a lone one. One dislocation takes the defect.", "method": "Plane-wave PAW DFT in our DFT code, at 0 K, with no vibrations or spin–orbit coupling. Every run has a cutoff of 330 eV (the middle of its fade, and below the program's default for many elements), with our DFT code's larger frozen core for Pt, and Gaussian smearing of 0.25 eV. PBEsol relaxed the structures, at its own lattice. The values in r²SCAN and RPBE are single points on those, scaled to each one's own volume. Each supercell's energy follows our DFT code's search for lower electronic states, magnetic ones included. The reference is a perfect supercell of 288 atoms with the same length along the line. Forces are under 0.02 eV/Å, with the atoms over 11 Å across the line from the defect held, on a 1×1×2 k-mesh that is shifted by a quarter step. Half-shifted meshes of 2×2×7 and 3×3×7 in the two cells, run from the same moments with no new search, change PBEsol's binding by +0.00 eV, which is added to each method's value. They also decide between places within 0.08 eV.", "search": "At the core the learned potential PET-MAD made 47 relaxations, from unlike sites and from random leaps. DFT relaxed 6 structures: the lowest of those and some sites picked for their strain or bonding. The perfect crystal was searched likewise, with 1 in DFT.", "known_errors": "This kind of calculation narrowly missed its check against measurements. r²SCAN gave 9 of 13 bindings within a factor of 1.5 (median error 18%), while H in Al, N in Fe, O in Ta and Ag in Al were 36 to 70% too weak. Differences between like cases had 13 of 16 signs right, but a median error of 53%, where 50% was allowed. That covers only the hosts Al, Fe, Ni, Cu, Ag, Ta and W. In a test with embedded-atom potentials, this cell bound a vacancy 16% more strongly in Al and 26% more strongly in Cu than a cell over twice as wide. In 5 DFT repeats, a line at least half as long again changed the binding by 0.015 eV (3%) on average. In 11 random cases, a search twice as wide and from another seed changed none by over 0.03 eV (3%). On nine bindings in Al, Cu, Mo and W, eight of them in smaller cells, r²SCAN in VASP differed by 0.012 eV (2%) on average, and by at most 0.035 eV (9%). On 27 in Al, Nb and Ta it differed by 0.029 eV (4%) on average, and most for Fe, whose moments differed too: by 0.12 eV (14%) in Ta, and by 0.23 eV in Nb, where our DFT code found no binding. In 58 tests of r²SCAN, PBEsol and RPBE on small cells, these settings gave forces within 0.5% of those at 600 eV with the default cores.", "doubts": ["Some of these results are doubtful; see the notes after them."], "binding_energy_eV": {"PBEsol": -0.04, "r²SCAN": -0.05, "RPBE": -0.05}, "agreement": "All find repulsion. They span 0.01 eV, or 21% of their mean size.", "by_place": {"about": "PBEsol's binding at each unlike place that it relaxed, on the relaxations' mesh, plus the finer meshes' change of the best place's binding. So the other rows can be 0.1 eV off.", "columns": ["x from the core's middle (Å)", "y", "the clean site's volume (% over the crystal's)", "nearest atoms", "binding (eV)"], "rows": [[-0.5, 5.6, 3.2, "12 Pt at 2.70–2.85 Å", -0.04], [7.8, -12.2, -0.1, "12 Pt at 2.72–2.74 Å", -0.03, "between the dislocations"], [2.6, 3.5, 3.7, "12 Pt at 2.65–2.96 Å", -0.05], [-0.5, 1.3, 8.3, "12 Pt at 2.64–2.94 Å", -0.13], [-3.1, -1.0, -1.6, "11 Pt at 2.60–2.76 Å", -0.33], [3.5, -1.0, -1.5, "11 Pt at 2.60–2.76 Å", -0.34]]}, "structures_in_PBEsol": {"about": "Of the main states. Atoms are given in Å from the guest, with z along the line, and at the core y normal to {111}. The crystal's nearest neighbours are 2.77 Å apart. A Löwdin charge depends on its basis, and suits only a comparison of the two places.", "clean_core": {"atoms_unlike_the_crystal's_by_common_neighbour_analysis_in_4.80_ang_of_line": {"hcp": 6, "other": 8}}, "at_the_core": {"ang_from_the_core's_middle": 5.7, "side": "away from the extra half-plane (stretched)", "clean_site's_Voronoi_volume_percent_over_the_crystal's": 3.2, "nearest_atoms": "12 Pt at 2.70–2.85 Å", "ang_off_its_site": 0.02, "host_atoms_that_moved_over_0.3_bonds": 0, "Lowdin_charge_e": 0.28, "moment_added_to_the_cell_muB": 0.0, "atoms": ["W 0.00 0.00 0.00", "Pt 1.43 -2.17 -0.70", "Pt -1.48 -2.14 -0.71", "Pt 1.41 2.21 0.74", "Pt -1.38 2.23 0.74", "Pt -0.03 -2.16 1.66", "Pt 0.02 2.20 -1.63", "Pt 1.42 -0.01 -2.36", "Pt -1.43 0.03 2.36", "Pt 1.42 0.00 2.36", "Pt -1.42 0.02 -2.37", "Pt 2.84 0.03 -0.01", "Pt -2.84 0.09 -0.02", "Pt -0.03 -2.21 -3.15", "Pt 0.02 2.24 3.18", "Pt 2.88 2.26 -1.67", "Pt -2.86 2.30 -1.68", "Pt -3.03 -2.10 1.65", "Pt 3.00 -2.15 1.67"]}, "in_the_perfect_crystal": {"nearest_atoms": "12 Pt at 2.73 Å", "ang_off_its_site": 0.0, "host_atoms_that_moved_over_0.3_bonds": 0, "Lowdin_charge_e": 0.24, "moment_added_to_the_cell_muB": 0.0, "atoms": ["W 0.00 0.00 0.00", "Pt 0.00 -2.23 1.57", "Pt 0.00 2.23 -1.57", "Pt 1.36 -2.23 -0.79", "Pt 2.73 0.00 0.00", "Pt -2.73 0.00 0.00", "Pt -1.36 2.23 0.79", "Pt -1.36 -2.23 -0.79", "Pt 1.36 2.23 0.79", "Pt 1.36 0.00 -2.36", "Pt -1.36 0.00 2.36", "Pt 1.37 0.00 2.37", "Pt -1.37 0.00 -2.37", "Pt 2.79 -2.27 1.61", "Pt -2.79 -2.27 1.61", "Pt 2.79 2.27 -1.61", "Pt -2.79 2.27 -1.61", "Pt 0.00 -2.27 -3.22", "Pt 0.00 2.27 3.22"]}}, "notes_on_the_results": {"doubts": ["The defect is hardly bound or is repelled, so the value is only that of the best place tried, 6 Å from the core's middle, and would tend to zero farther out."]}, "run_times": ["PBEsol relaxation of the host alone in the dipole's cell, with a search for lower electronic states, in our DFT code (744 atoms): 290 s on one H100.", "a search of a defect's sites and shapes, with the learned potential PET-MAD, 2 runs (288 to 744 atoms): 165 to 297 s each on 16 vCPUs (AMD EPYC).", "PBEsol relaxation of the defect in the dipole's cell, with a search for lower electronic states, in our DFT code, 6 runs (744 atoms): 227 to 243 s each on one H100.", "PBEsol single point of the host alone in the dipole's cell, on a finer mesh, in our DFT code (744 atoms): 273 s on one H100.", "PBEsol single point of the defect in the dipole's cell, on a finer mesh, in our DFT code, 2 runs (744 atoms): 168 to 192 s each on one H100.", "r²SCAN single point of the defect in the dipole's cell, with a search for lower electronic states, in our DFT code (744 atoms): 392 s on one H100.", "r²SCAN single point of the host alone in the dipole's cell, with a search for lower electronic states, in our DFT code (744 atoms): 395 s on one H100.", "RPBE single point of the defect in the dipole's cell, with a search for lower electronic states, in our DFT code (744 atoms): 221 s on one H100.", "RPBE single point of the host alone in the dipole's cell, with a search for lower electronic states, in our DFT code (744 atoms): 213 s on one H100.", "PBEsol relaxation of the host alone in the perfect supercell, with a search for lower electronic states, in our DFT code (288 atoms): 32 s on one H100.", "PBEsol relaxation of the defect in the perfect supercell, with a search for lower electronic states, in our DFT code (288 atoms): 34 s on one H100.", "PBEsol single point of the host alone in the perfect supercell, on a finer mesh, in our DFT code (288 atoms): 36 s on one H100.", "PBEsol single point of the defect in the perfect supercell, on a finer mesh, in our DFT code (288 atoms): 31 s on one H100.", "r²SCAN single point of the defect in the perfect supercell, with a search for lower electronic states, in our DFT code (288 atoms): 57 s on one H100.", "r²SCAN single point of the host alone in the perfect supercell, with a search for lower electronic states, in our DFT code (288 atoms): 52 s on one H100.", "RPBE single point of the defect in the perfect supercell, with a search for lower electronic states, in our DFT code (288 atoms): 30 s on one H100.", "RPBE single point of the host alone in the perfect supercell, with a search for lower electronic states, in our DFT code (288 atoms): 32 s on one H100."]}